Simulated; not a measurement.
{"formula": "FrAuCl4", "space_group": "C2/c", "property": "Bader charges", "method": {"name": "r²SCAN+rVV10, with Bader's analysis of the density", "program": "our DFT code", "known_error": "In our tests on over 100 crystals, our DFT code's and VASP's mean charges of an element differed by 0.01 e in the median, and by about 0.3 e at most, in perchlorates, where our DFT code's match a calculation with all the electrons."}, "notes": ["A Bader charge is not an oxidation state: in a salt it's usually smaller, and in an alloy it also counts how the atoms share the space.", "Our own script averages the atoms' charges, and gives any maximum of the density on a bond between two like atoms of a non-metal or metalloid to those atoms.", "The values leave out spin–orbit coupling.", "The remaining notes are on the crystal's structure and ground state.", "Nearly all the compounds of Fr from which the hull is built are copies of like elements' compounds, so a missing competing phase is likelier than usual.", "In our tests on compounds of Rh, Ir, Pd, Pt or Au with oxygen or a halogen, the gap in r²SCAN+rVV10 was typically 30 to 50% narrower than HSE06's, which may itself be too wide."], "caution": "The crystal's structure or ground state is in some doubt; see the notes after the results.", "structure": {"cell": {"a": 13.452, "b": 6.272, "c": 9.427, "beta": 110.29}, "sites": [["Fr", "4e", 0, 0.1601, 0.25], ["Au", "4c", 0.25, 0.25, 0], ["Cl", "8f", 0.0764, 0.3452, 0.9461], ["Cl", "8f", 0.2237, 0.0441, 0.6301]], "relaxed_in": "r²SCAN+rVV10", "starting_structure": "a guess, made by putting other elements into another crystal's structure, with its cell estimated from like compounds, by learned potentials and a fit to DFT's volumes"}, "values": {"mean_charges_e": {"Fr": 0.89, "Au": 0.83, "Cl": -0.43}, "mean_basin_volumes_Å3": {"Fr": 40.8, "Au": 21.2, "Cl": 31.0}}, "ground_state": {"method": "r²SCAN+rVV10", "program": "our DFT code", "energy_above_hull_meV_per_atom": 0, "magnetic_order": "none"}, "notes_on_the_results": {"notes": ["The remaining notes are on the crystal's structure and ground state.", "The crystal's relaxation moved far from the starting structure."]}, "run_times": {"this_property": ["Our DFT code, r²SCAN+rVV10 single point with Bader charges (12 atoms, 120 k-points): 17 s on 16 vCPUs (Intel Xeon)."]}}